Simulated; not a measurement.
{"series": "The cleavage of LiNbO3-type LiTaO3", "what_changes": "the plane", "about": "These values are gathered from the members' own records, and the series may have further members that aren't given here. A pair of members is compared in the methods that have both. The methods disagree on it if two put it in opposite orders, each by more than any stated margin, and it's otherwise too close to tell if one is within that margin. Signs are counted likewise. A percentage is null where the mean size is within the margin. Agreement between methods doesn't show that they're right.", "quantities": [{"quantity": "the lowest relaxed work of separation, in J/m²", "methods_and_checks": ["The work of separation is the energy to part the crystal at a cut, per unit area, and so is the sum of the two new faces' energies. The rigid one moves the two sides apart with no atom relaxed, and the traction is its slope with the opening. r²SCAN relaxed a member in VASP 6.6.1 (a patched build), and any other functional is a single point on its structures, strained to its own lattice but for HSE06 and r²SCAN+rVV10. On the cases calculated so far, the main method missed its check against published measurements, most of them taken from abstracts or at second hand: Griffith's toughness was off by 31% (0.18 MPa√m) at the median of 37 measured planes of brittle crystals, and too low in 25, and the order was right in 92% of the pairs whose measurements differ by over 30%. The plane of lowest toughness was one that is seen to cleave most readily in 36 of 47 crystals."], "members": [{"member": "(0 0 0 1)", "note": "The narrow slab's relaxation reaches its held middle, whose bonds changed by up to 3.3% and whose forces reach 4.0 eV/Å. So a thicker slab may give a lower work. The cut's two faces differ, and charge or a field can pass between them through so thin a slab. The work may then depend on its thickness. The rigid cut has no gap, as is usual for a polar cut, whose work may be much lower with a stepped cut in a larger cell than was searched. The wider slab's relaxation reaches its held middle, whose bonds changed by up to 2.6% and whose forces reach 1.8 eV/Å. So a thicker slab may give a lower work.", "r2SCAN": 2.54, "PBEsol": 2.35, "r2SCAN+rVV10": 2.97, "HSE06": 2.18}, {"member": "(1 0 -1 1)", "note": "The narrow slab's relaxation reaches its held middle, whose bonds changed by up to 1.9% and whose forces reach 2.0 eV/Å. So a thicker slab may give a lower work. Atoms over 2 Å below the narrow slab's faces moved by up to 3.4 Å, which in a metastable crystal may begin another phase. Part of the gain would then be the crystal's, and grow with the slab's thickness. The cut's two faces differ, and charge or a field can pass between them through so thin a slab. The work may then depend on its thickness. The rigid cut has no gap, as is usual for a polar cut, whose work may be much lower with a stepped cut in a larger cell than was searched. The wider slab's relaxation reaches its held middle, whose bonds changed by up to 4.2% and whose forces reach 2.7 eV/Å. So a thicker slab may give a lower work.", "r2SCAN": 2.86, "PBEsol": 2.63, "r2SCAN+rVV10": 3.31, "HSE06": 2.48}, {"member": "(0 1 -1 2)", "note": "The clean slab's relaxation reaches its held middle, whose bonds changed by up to 5.2% and whose forces reach 3.3 eV/Å. So a thicker slab may give a lower work. The cut's two faces differ, and charge or a field can pass between them through so thin a slab. The work may then depend on its thickness. The rigid cut has no gap, as is usual for a polar cut, whose work may be much lower with a stepped cut in a larger cell than was searched.", "r2SCAN": 2.27, "PBEsol": 2.08, "r2SCAN+rVV10": 2.69, "HSE06": 2.02}, {"member": "(1 1 -2 0)", "note": "No wider cell was searched. The clean slab's relaxation reaches its held middle, whose bonds changed by up to 3.6% and whose forces reach 0.9 eV/Å. So a thicker slab may give a lower work. Atoms over 2 Å below the clean slab's faces moved by up to 1.1 Å, which in a metastable crystal may begin another phase. Part of the gain would then be the crystal's, and grow with the slab's thickness.", "r2SCAN": 2.87, "PBEsol": 2.58, "r2SCAN+rVV10": 3.3, "HSE06": 2.57}, {"member": "(1 0 -1 0)", "note": "No wider cell was searched. One of the structures that were tried didn't converge, or ran out of time, so a lower one may have been missed. The clean slab's relaxation reaches its held middle, whose bonds changed by up to 8.2% and whose forces reach 2.3 eV/Å. So a thicker slab may give a lower work. Atoms over 2 Å below the clean slab's faces moved by up to 1.6 Å, which in a metastable crystal may begin another phase. Part of the gain would then be the crystal's, and grow with the slab's thickness. The cut's two faces differ, and charge or a field can pass between them through so thin a slab. The work may then depend on its thickness.", "r2SCAN": 2.88, "PBEsol": 2.67, "r2SCAN+rVV10": 3.32, "HSE06": 2.53}, {"member": "(0 1 -1 1)", "note": "No wider cell was searched. From either of two starts, a single point for r²SCAN+rVV10's value kept under half the moments of the state that it repeats, so it may be another magnetic state's. One of the structures that were tried didn't converge, or ran out of time, so a lower one may have been missed. The clean slab's relaxation reaches its held middle, whose bonds changed by up to 20.5% and whose forces reach 2.5 eV/Å. So a thicker slab may give a lower work. Atoms over 2 Å below the clean slab's faces moved by up to 1.1 Å, which in a metastable crystal may begin another phase. Part of the gain would then be the crystal's, and grow with the slab's thickness. The cut's two faces differ, and charge or a field can pass between them through so thin a slab. The work may then depend on its thickness. The rigid cut has no gap, as is usual for a polar cut, whose work may be much lower with a stepped cut in a larger cell than was searched.", "r2SCAN": 2.59, "PBEsol": 2.39, "r2SCAN+rVV10": 3.02, "HSE06": 2.26}], "agreement": {"margin": 0.03, "all methods": {"on_each_member's_sign": {"agree": 6, "disagree": 0}, "on_each_pair's_order": {"agree": 12, "disagree": 2, "too_close_to_tell": 1}}, "PBEsol against r2SCAN": {"on_each_member's_sign": {"agree": 6, "disagree": 0}, "on_each_pair's_order": {"agree": 12, "disagree": 0, "too_close_to_tell": 3}, "mean_difference": -0.218, "mean_absolute_difference_as_percent_of_the_mean_size": 8.2, "mean_absolute_difference_in_changes_between_members_as_percent_of_their_mean_size": 14.6}, "r2SCAN+rVV10 against r2SCAN": {"on_each_member's_sign": {"agree": 6, "disagree": 0}, "on_each_pair's_order": {"agree": 12, "disagree": 0, "too_close_to_tell": 3}, "mean_difference": 0.433, "mean_absolute_difference_as_percent_of_the_mean_size": 16.2, "mean_absolute_difference_in_changes_between_members_as_percent_of_their_mean_size": 4.2}, "HSE06 against r2SCAN": {"on_each_member's_sign": {"agree": 6, "disagree": 0}, "on_each_pair's_order": {"agree": 12, "disagree": 0, "too_close_to_tell": 3}, "mean_difference": -0.328, "mean_absolute_difference_as_percent_of_the_mean_size": 12.3, "mean_absolute_difference_in_changes_between_members_as_percent_of_their_mean_size": 19.7}}}, {"quantity": "the rigid work of separation, in J/m²", "methods_and_checks": ["The work of separation is the energy to part the crystal at a cut, per unit area, and so is the sum of the two new faces' energies. The rigid one moves the two sides apart with no atom relaxed, and the traction is its slope with the opening. r²SCAN relaxed a member in VASP 6.6.1 (a patched build), and any other functional is a single point on its structures, strained to its own lattice but for HSE06 and r²SCAN+rVV10. On the cases calculated so far, the main method missed its check against published measurements, most of them taken from abstracts or at second hand: Griffith's toughness was off by 31% (0.18 MPa√m) at the median of 37 measured planes of brittle crystals, and too low in 25, and the order was right in 92% of the pairs whose measurements differ by over 30%. The plane of lowest toughness was one that is seen to cleave most readily in 36 of 47 crystals."], "members": [{"member": "(0 0 0 1)", "note": "The narrow slab's relaxation reaches its held middle, whose bonds changed by up to 3.3% and whose forces reach 4.0 eV/Å. So a thicker slab may give a lower work. The cut's two faces differ, and charge or a field can pass between them through so thin a slab. The work may then depend on its thickness. The rigid cut has no gap, as is usual for a polar cut, whose work may be much lower with a stepped cut in a larger cell than was searched. The wider slab's relaxation reaches its held middle, whose bonds changed by up to 2.6% and whose forces reach 1.8 eV/Å. So a thicker slab may give a lower work.", "r2SCAN": 6.99, "PBEsol": 6.59, "r2SCAN+rVV10": 7.39}, {"member": "(1 0 -1 1)", "note": "The narrow slab's relaxation reaches its held middle, whose bonds changed by up to 1.9% and whose forces reach 2.0 eV/Å. So a thicker slab may give a lower work. Atoms over 2 Å below the narrow slab's faces moved by up to 3.4 Å, which in a metastable crystal may begin another phase. Part of the gain would then be the crystal's, and grow with the slab's thickness. The cut's two faces differ, and charge or a field can pass between them through so thin a slab. The work may then depend on its thickness. The rigid cut has no gap, as is usual for a polar cut, whose work may be much lower with a stepped cut in a larger cell than was searched. The wider slab's relaxation reaches its held middle, whose bonds changed by up to 4.2% and whose forces reach 2.7 eV/Å. So a thicker slab may give a lower work.", "r2SCAN": 6.02, "PBEsol": 5.64, "r2SCAN+rVV10": 6.44}, {"member": "(0 1 -1 2)", "note": "The clean slab's relaxation reaches its held middle, whose bonds changed by up to 5.2% and whose forces reach 3.3 eV/Å. So a thicker slab may give a lower work. The cut's two faces differ, and charge or a field can pass between them through so thin a slab. The work may then depend on its thickness. The rigid cut has no gap, as is usual for a polar cut, whose work may be much lower with a stepped cut in a larger cell than was searched.", "r2SCAN": 3.66, "PBEsol": 3.41, "r2SCAN+rVV10": 4.03}, {"member": "(1 1 -2 0)", "note": "No wider cell was searched. The clean slab's relaxation reaches its held middle, whose bonds changed by up to 3.6% and whose forces reach 0.9 eV/Å. So a thicker slab may give a lower work. Atoms over 2 Å below the clean slab's faces moved by up to 1.1 Å, which in a metastable crystal may begin another phase. Part of the gain would then be the crystal's, and grow with the slab's thickness.", "r2SCAN": 5.1, "PBEsol": 4.77, "r2SCAN+rVV10": 5.51}, {"member": "(1 0 -1 0)", "note": "No wider cell was searched. One of the structures that were tried didn't converge, or ran out of time, so a lower one may have been missed. The clean slab's relaxation reaches its held middle, whose bonds changed by up to 8.2% and whose forces reach 2.3 eV/Å. So a thicker slab may give a lower work. Atoms over 2 Å below the clean slab's faces moved by up to 1.6 Å, which in a metastable crystal may begin another phase. Part of the gain would then be the crystal's, and grow with the slab's thickness. The cut's two faces differ, and charge or a field can pass between them through so thin a slab. The work may then depend on its thickness.", "r2SCAN": 6.23, "PBEsol": 5.88, "r2SCAN+rVV10": 6.62}, {"member": "(0 1 -1 1)", "note": "No wider cell was searched. From either of two starts, a single point for r²SCAN+rVV10's value kept under half the moments of the state that it repeats, so it may be another magnetic state's. One of the structures that were tried didn't converge, or ran out of time, so a lower one may have been missed. The clean slab's relaxation reaches its held middle, whose bonds changed by up to 20.5% and whose forces reach 2.5 eV/Å. So a thicker slab may give a lower work. Atoms over 2 Å below the clean slab's faces moved by up to 1.1 Å, which in a metastable crystal may begin another phase. Part of the gain would then be the crystal's, and grow with the slab's thickness. The cut's two faces differ, and charge or a field can pass between them through so thin a slab. The work may then depend on its thickness. The rigid cut has no gap, as is usual for a polar cut, whose work may be much lower with a stepped cut in a larger cell than was searched.", "r2SCAN": 4.98, "PBEsol": 4.68, "r2SCAN+rVV10": 5.38}], "agreement": {"margin": 0.03, "all methods": {"on_each_member's_sign": {"agree": 6, "disagree": 0}, "on_each_pair's_order": {"agree": 15, "disagree": 0}}, "PBEsol against r2SCAN": {"on_each_member's_sign": {"agree": 6, "disagree": 0}, "on_each_pair's_order": {"agree": 15, "disagree": 0}, "mean_difference": -0.335, "mean_absolute_difference_as_percent_of_the_mean_size": 6.1, "mean_absolute_difference_in_changes_between_members_as_percent_of_their_mean_size": 4.7}, "r2SCAN+rVV10 against r2SCAN": {"on_each_member's_sign": {"agree": 6, "disagree": 0}, "on_each_pair's_order": {"agree": 15, "disagree": 0}, "mean_difference": 0.398, "mean_absolute_difference_as_percent_of_the_mean_size": 7.2, "mean_absolute_difference_in_changes_between_members_as_percent_of_their_mean_size": 1.5}}}, {"quantity": "the peak of the rigid traction, in GPa", "methods_and_checks": ["The work of separation is the energy to part the crystal at a cut, per unit area, and so is the sum of the two new faces' energies. The rigid one moves the two sides apart with no atom relaxed, and the traction is its slope with the opening. r²SCAN relaxed a member in VASP 6.6.1 (a patched build), and any other functional is a single point on its structures, strained to its own lattice but for HSE06 and r²SCAN+rVV10. On the cases calculated so far, the main method missed its check against published measurements, most of them taken from abstracts or at second hand: Griffith's toughness was off by 31% (0.18 MPa√m) at the median of 37 measured planes of brittle crystals, and too low in 25, and the order was right in 92% of the pairs whose measurements differ by over 30%. The plane of lowest toughness was one that is seen to cleave most readily in 36 of 47 crystals."], "members": [{"member": "(0 0 0 1)", "note": "The narrow slab's relaxation reaches its held middle, whose bonds changed by up to 3.3% and whose forces reach 4.0 eV/Å. So a thicker slab may give a lower work. The cut's two faces differ, and charge or a field can pass between them through so thin a slab. The work may then depend on its thickness. The rigid cut has no gap, as is usual for a polar cut, whose work may be much lower with a stepped cut in a larger cell than was searched. The wider slab's relaxation reaches its held middle, whose bonds changed by up to 2.6% and whose forces reach 1.8 eV/Å. So a thicker slab may give a lower work.", "r2SCAN": 42.6, "PBEsol": 40.5, "r2SCAN+rVV10": 43.9}, {"member": "(1 0 -1 1)", "note": "The narrow slab's relaxation reaches its held middle, whose bonds changed by up to 1.9% and whose forces reach 2.0 eV/Å. So a thicker slab may give a lower work. Atoms over 2 Å below the narrow slab's faces moved by up to 3.4 Å, which in a metastable crystal may begin another phase. Part of the gain would then be the crystal's, and grow with the slab's thickness. The cut's two faces differ, and charge or a field can pass between them through so thin a slab. The work may then depend on its thickness. The rigid cut has no gap, as is usual for a polar cut, whose work may be much lower with a stepped cut in a larger cell than was searched. The wider slab's relaxation reaches its held middle, whose bonds changed by up to 4.2% and whose forces reach 2.7 eV/Å. So a thicker slab may give a lower work.", "r2SCAN": 35.4, "PBEsol": 33.3, "r2SCAN+rVV10": 36.6}, {"member": "(0 1 -1 2)", "note": "The clean slab's relaxation reaches its held middle, whose bonds changed by up to 5.2% and whose forces reach 3.3 eV/Å. So a thicker slab may give a lower work. The cut's two faces differ, and charge or a field can pass between them through so thin a slab. The work may then depend on its thickness. The rigid cut has no gap, as is usual for a polar cut, whose work may be much lower with a stepped cut in a larger cell than was searched.", "r2SCAN": 25.2, "PBEsol": 24.1, "r2SCAN+rVV10": 26.5}, {"member": "(1 1 -2 0)", "note": "No wider cell was searched. The clean slab's relaxation reaches its held middle, whose bonds changed by up to 3.6% and whose forces reach 0.9 eV/Å. So a thicker slab may give a lower work. Atoms over 2 Å below the clean slab's faces moved by up to 1.1 Å, which in a metastable crystal may begin another phase. Part of the gain would then be the crystal's, and grow with the slab's thickness.", "r2SCAN": 34.2, "PBEsol": 32.5, "r2SCAN+rVV10": 35.5}, {"member": "(1 0 -1 0)", "note": "No wider cell was searched. One of the structures that were tried didn't converge, or ran out of time, so a lower one may have been missed. The clean slab's relaxation reaches its held middle, whose bonds changed by up to 8.2% and whose forces reach 2.3 eV/Å. So a thicker slab may give a lower work. Atoms over 2 Å below the clean slab's faces moved by up to 1.6 Å, which in a metastable crystal may begin another phase. Part of the gain would then be the crystal's, and grow with the slab's thickness. The cut's two faces differ, and charge or a field can pass between them through so thin a slab. The work may then depend on its thickness.", "r2SCAN": 42.9, "PBEsol": 41.0, "r2SCAN+rVV10": 44.1}, {"member": "(0 1 -1 1)", "note": "No wider cell was searched. From either of two starts, a single point for r²SCAN+rVV10's value kept under half the moments of the state that it repeats, so it may be another magnetic state's. One of the structures that were tried didn't converge, or ran out of time, so a lower one may have been missed. The clean slab's relaxation reaches its held middle, whose bonds changed by up to 20.5% and whose forces reach 2.5 eV/Å. So a thicker slab may give a lower work. Atoms over 2 Å below the clean slab's faces moved by up to 1.1 Å, which in a metastable crystal may begin another phase. Part of the gain would then be the crystal's, and grow with the slab's thickness. The cut's two faces differ, and charge or a field can pass between them through so thin a slab. The work may then depend on its thickness. The rigid cut has no gap, as is usual for a polar cut, whose work may be much lower with a stepped cut in a larger cell than was searched.", "r2SCAN": 33.2, "PBEsol": 31.8, "r2SCAN+rVV10": 34.5}], "agreement": {"margin": 0.3, "all methods": {"on_each_member's_sign": {"agree": 6, "disagree": 0}, "on_each_pair's_order": {"agree": 14, "disagree": 0, "too_close_to_tell": 1}}, "PBEsol against r2SCAN": {"on_each_member's_sign": {"agree": 6, "disagree": 0}, "on_each_pair's_order": {"agree": 14, "disagree": 0, "too_close_to_tell": 1}, "mean_difference": -1.72, "mean_absolute_difference_as_percent_of_the_mean_size": 4.8, "mean_absolute_difference_in_changes_between_members_as_percent_of_their_mean_size": 6.2}, "r2SCAN+rVV10 against r2SCAN": {"on_each_member's_sign": {"agree": 6, "disagree": 0}, "on_each_pair's_order": {"agree": 14, "disagree": 0, "too_close_to_tell": 1}, "mean_difference": 1.27, "mean_absolute_difference_as_percent_of_the_mean_size": 3.6, "mean_absolute_difference_in_changes_between_members_as_percent_of_their_mean_size": 0.7}}}, {"quantity": "Griffith's toughness at its least, in MPa√m", "methods_and_checks": ["The work of separation is the energy to part the crystal at a cut, per unit area, and so is the sum of the two new faces' energies. The rigid one moves the two sides apart with no atom relaxed, and the traction is its slope with the opening. r²SCAN relaxed a member in VASP 6.6.1 (a patched build), and any other functional is a single point on its structures, strained to its own lattice but for HSE06 and r²SCAN+rVV10. On the cases calculated so far, the main method missed its check against published measurements, most of them taken from abstracts or at second hand: Griffith's toughness was off by 31% (0.18 MPa√m) at the median of 37 measured planes of brittle crystals, and too low in 25, and the order was right in 92% of the pairs whose measurements differ by over 30%. The plane of lowest toughness was one that is seen to cleave most readily in 36 of 47 crystals."], "members": [{"member": "(0 0 0 1)", "note": "The narrow slab's relaxation reaches its held middle, whose bonds changed by up to 3.3% and whose forces reach 4.0 eV/Å. So a thicker slab may give a lower work. The cut's two faces differ, and charge or a field can pass between them through so thin a slab. The work may then depend on its thickness. The rigid cut has no gap, as is usual for a polar cut, whose work may be much lower with a stepped cut in a larger cell than was searched. The wider slab's relaxation reaches its held middle, whose bonds changed by up to 2.6% and whose forces reach 1.8 eV/Å. So a thicker slab may give a lower work.", "r2SCAN": 0.81}, {"member": "(1 0 -1 1)", "note": "The narrow slab's relaxation reaches its held middle, whose bonds changed by up to 1.9% and whose forces reach 2.0 eV/Å. So a thicker slab may give a lower work. Atoms over 2 Å below the narrow slab's faces moved by up to 3.4 Å, which in a metastable crystal may begin another phase. Part of the gain would then be the crystal's, and grow with the slab's thickness. The cut's two faces differ, and charge or a field can pass between them through so thin a slab. The work may then depend on its thickness. The rigid cut has no gap, as is usual for a polar cut, whose work may be much lower with a stepped cut in a larger cell than was searched. The wider slab's relaxation reaches its held middle, whose bonds changed by up to 4.2% and whose forces reach 2.7 eV/Å. So a thicker slab may give a lower work.", "r2SCAN": 0.82}, {"member": "(0 1 -1 2)", "note": "The clean slab's relaxation reaches its held middle, whose bonds changed by up to 5.2% and whose forces reach 3.3 eV/Å. So a thicker slab may give a lower work. The cut's two faces differ, and charge or a field can pass between them through so thin a slab. The work may then depend on its thickness. The rigid cut has no gap, as is usual for a polar cut, whose work may be much lower with a stepped cut in a larger cell than was searched.", "r2SCAN": 0.75}, {"member": "(1 1 -2 0)", "note": "No wider cell was searched. The clean slab's relaxation reaches its held middle, whose bonds changed by up to 3.6% and whose forces reach 0.9 eV/Å. So a thicker slab may give a lower work. Atoms over 2 Å below the clean slab's faces moved by up to 1.1 Å, which in a metastable crystal may begin another phase. Part of the gain would then be the crystal's, and grow with the slab's thickness.", "r2SCAN": 0.81}, {"member": "(1 0 -1 0)", "note": "No wider cell was searched. One of the structures that were tried didn't converge, or ran out of time, so a lower one may have been missed. The clean slab's relaxation reaches its held middle, whose bonds changed by up to 8.2% and whose forces reach 2.3 eV/Å. So a thicker slab may give a lower work. Atoms over 2 Å below the clean slab's faces moved by up to 1.6 Å, which in a metastable crystal may begin another phase. Part of the gain would then be the crystal's, and grow with the slab's thickness. The cut's two faces differ, and charge or a field can pass between them through so thin a slab. The work may then depend on its thickness.", "r2SCAN": 0.82}, {"member": "(0 1 -1 1)", "note": "No wider cell was searched. From either of two starts, a single point for r²SCAN+rVV10's value kept under half the moments of the state that it repeats, so it may be another magnetic state's. One of the structures that were tried didn't converge, or ran out of time, so a lower one may have been missed. The clean slab's relaxation reaches its held middle, whose bonds changed by up to 20.5% and whose forces reach 2.5 eV/Å. So a thicker slab may give a lower work. Atoms over 2 Å below the clean slab's faces moved by up to 1.1 Å, which in a metastable crystal may begin another phase. Part of the gain would then be the crystal's, and grow with the slab's thickness. The cut's two faces differ, and charge or a field can pass between them through so thin a slab. The work may then depend on its thickness. The rigid cut has no gap, as is usual for a polar cut, whose work may be much lower with a stepped cut in a larger cell than was searched.", "r2SCAN": 0.79}]}]}